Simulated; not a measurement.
{"series": "The (111) films of Cu (fcc), with N on the upper face", "what_changes": "the thickness", "about": "These values are gathered from the members' own records, and the series may have further members that aren't given here. A pair of members is compared in the methods that have both. The methods disagree on it if two put it in opposite orders, each by more than any stated margin, and it's otherwise too close to tell if one is within that margin. Signs are counted likewise. A percentage is null where the mean size is within the margin. Agreement between methods doesn't show that they're right.", "quantities": [{"quantity": "the ballistic conductance per area along [10-1], in 1/(fΩ m²)", "methods_and_checks": ["Plane-wave DFT in VASP, for perfect, free-standing cuts through the crystal, relaxed in r²SCAN, and scaled to each other method's lattice. The cover has one atom in every 2 repeats of the bare film, or 9.0 per nm². It's perfectly ordered, so it changes the bands but scatters nothing. Its atoms lie 2.5 Å apart, in rows that are 4.4 Å apart and run at 60° to [10-1] and 30° to [1-21]. Sizes are nominal. The ballistic conductance counts the open channels at 300 K, and isn't a resistivity. It hasn't been checked against measurements."], "members": [{"member": "0.62 nm, of Cu6N", "note": "In r²SCAN the cover is unstable to its molecules at this coverage.", "r²SCAN": 0.68, "PBEsol": 0.672, "RPBE": 0.641}, {"member": "1.24 nm, of Cu12N", "note": "In r²SCAN the cover is unstable to its molecules at this coverage.", "r²SCAN": 0.73, "PBEsol": 0.734, "RPBE": 0.704}, {"member": "1.86 nm, of Cu18N", "note": "In r²SCAN the cover is unstable to its molecules at this coverage.", "r²SCAN": 0.787, "PBEsol": 0.796, "RPBE": 0.725}, {"member": "3.10 nm, of Cu30N", "note": "In r²SCAN the cover is unstable to its molecules at this coverage.", "r²SCAN": 0.826, "PBEsol": 0.833, "RPBE": 0.781}], "agreement": {"margin": 0.04, "all methods": {"on_each_member's_sign": {"agree": 4, "disagree": 0}, "on_each_pair's_order": {"agree": 4, "disagree": 0, "too_close_to_tell": 2}}, "PBEsol against r²SCAN": {"on_each_member's_sign": {"agree": 4, "disagree": 0}, "on_each_pair's_order": {"agree": 5, "disagree": 0, "too_close_to_tell": 1}, "mean_difference": 0.003, "mean_absolute_difference_as_percent_of_the_mean_size": 0.9, "mean_absolute_difference_in_changes_between_members_as_percent_of_their_mean_size": 10.9}, "RPBE against r²SCAN": {"on_each_member's_sign": {"agree": 4, "disagree": 0}, "on_each_pair's_order": {"agree": 4, "disagree": 0, "too_close_to_tell": 2}, "mean_difference": -0.043, "mean_absolute_difference_as_percent_of_the_mean_size": 5.7, "mean_absolute_difference_in_changes_between_members_as_percent_of_their_mean_size": 23.0}}}, {"quantity": "the ballistic conductance per area along [1-21], in 1/(fΩ m²)", "methods_and_checks": ["Plane-wave DFT in VASP, for perfect, free-standing cuts through the crystal, relaxed in r²SCAN, and scaled to each other method's lattice. The cover has one atom in every 2 repeats of the bare film, or 9.0 per nm². It's perfectly ordered, so it changes the bands but scatters nothing. Its atoms lie 2.5 Å apart, in rows that are 4.4 Å apart and run at 60° to [10-1] and 30° to [1-21]. Sizes are nominal. The ballistic conductance counts the open channels at 300 K, and isn't a resistivity. It hasn't been checked against measurements."], "members": [{"member": "0.62 nm, of Cu6N", "note": "In r²SCAN the cover is unstable to its molecules at this coverage.", "r²SCAN": 0.774, "PBEsol": 0.758, "RPBE": 0.749}, {"member": "1.24 nm, of Cu12N", "note": "In r²SCAN the cover is unstable to its molecules at this coverage.", "r²SCAN": 0.872, "PBEsol": 0.88, "RPBE": 0.826}, {"member": "1.86 nm, of Cu18N", "note": "In r²SCAN the cover is unstable to its molecules at this coverage.", "r²SCAN": 0.88, "PBEsol": 0.89, "RPBE": 0.823}, {"member": "3.10 nm, of Cu30N", "note": "In r²SCAN the cover is unstable to its molecules at this coverage.", "r²SCAN": 0.925, "PBEsol": 0.932, "RPBE": 0.877}], "agreement": {"margin": 0.03, "all methods": {"on_each_member's_sign": {"agree": 4, "disagree": 0}, "on_each_pair's_order": {"agree": 5, "disagree": 0, "too_close_to_tell": 1}}, "PBEsol against r²SCAN": {"on_each_member's_sign": {"agree": 4, "disagree": 0}, "on_each_pair's_order": {"agree": 5, "disagree": 0, "too_close_to_tell": 1}, "mean_difference": 0.00225, "mean_absolute_difference_as_percent_of_the_mean_size": 1.2, "mean_absolute_difference_in_changes_between_members_as_percent_of_their_mean_size": 17.1}, "RPBE against r²SCAN": {"on_each_member's_sign": {"agree": 4, "disagree": 0}, "on_each_pair's_order": {"agree": 5, "disagree": 0, "too_close_to_tell": 1}, "mean_difference": -0.044, "mean_absolute_difference_as_percent_of_the_mean_size": 5.1, "mean_absolute_difference_in_changes_between_members_as_percent_of_their_mean_size": 21.3}}}, {"quantity": "the adsorption energy over half a molecule, in eV", "methods_and_checks": ["Plane-wave DFT in VASP, for perfect, free-standing cuts through the crystal, relaxed in r²SCAN, and scaled to each other method's lattice. The cover has one atom in every 2 repeats of the bare film, or 9.0 per nm². It's perfectly ordered, so it changes the bands but scatters nothing. Its atoms lie 2.5 Å apart, in rows that are 4.4 Å apart and run at 60° to [10-1] and 30° to [1-21]. Sizes are nominal. The ballistic conductance counts the open channels at 300 K, and isn't a resistivity. It hasn't been checked against measurements."], "members": [{"member": "0.62 nm, of Cu6N", "note": "In r²SCAN the cover is unstable to its molecules at this coverage.", "r²SCAN": 1.91, "PBEsol": 1.74, "RPBE": 2.21}, {"member": "1.24 nm, of Cu12N", "note": "In r²SCAN the cover is unstable to its molecules at this coverage.", "r²SCAN": 1.93, "PBEsol": 1.76, "RPBE": 2.22}, {"member": "1.86 nm, of Cu18N", "note": "In r²SCAN the cover is unstable to its molecules at this coverage.", "r²SCAN": 1.93, "PBEsol": 1.76, "RPBE": 2.21}, {"member": "3.10 nm, of Cu30N", "note": "In r²SCAN the cover is unstable to its molecules at this coverage.", "r²SCAN": 1.91, "PBEsol": 1.74, "RPBE": 2.2}], "agreement": {"margin": 0.03, "all methods": {"on_each_member's_sign": {"agree": 4, "disagree": 0}, "on_each_pair's_order": {"agree": 0, "disagree": 0, "too_close_to_tell": 6}}, "PBEsol against r²SCAN": {"on_each_member's_sign": {"agree": 4, "disagree": 0}, "on_each_pair's_order": {"agree": 0, "disagree": 0, "too_close_to_tell": 6}, "mean_difference": -0.17, "mean_absolute_difference_as_percent_of_the_mean_size": 8.9, "mean_absolute_difference_in_changes_between_members_as_percent_of_their_mean_size": null}, "RPBE against r²SCAN": {"on_each_member's_sign": {"agree": 4, "disagree": 0}, "on_each_pair's_order": {"agree": 0, "disagree": 0, "too_close_to_tell": 6}, "mean_difference": 0.29, "mean_absolute_difference_as_percent_of_the_mean_size": 15.1, "mean_absolute_difference_in_changes_between_members_as_percent_of_their_mean_size": null}}}]}